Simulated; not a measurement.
{"title": "Diffusion of Pt through hexagonal NbN, as an interstitial", "series": ["Guests in hexagonal NbN, between the sites", "Pt in conducting nitrides, between the sites"], "method": "Plane-wave PAW DFT in our DFT code, in a neutral periodic cell of the ideal crystal, of fixed size, at 0 K, with no zero-point energy or spin–orbit coupling. The learned potential PET-OMat-S 1.0 proposed starting structures, and gives none of the values. r²SCAN relaxed them with quicker settings: a 2×2×2 k-mesh, a smearing of 0.2 eV, coarser grids, larger cores for a host's late metals, and plane waves that fade out around 390 eV. r²SCAN's energies are single points at those structures, on a 6×6×6 mesh (interpolated from a coarser one) with that cutoff at 570 eV and a search for lower electronic and magnetic states, and are extrapolated from a smearing of 0.1 eV to none. PBEsol, RPBE and optB86b-vdW gave single points on the coarse mesh, with spin only where r²SCAN has moments and with those structures stretched to each one's own lattice, and take r²SCAN's correction for the mesh.", "search": "The potential found 13 forms and tried 102 paths between them. r²SCAN then made 20 relaxations, screened the saddles that could matter by single points, and made 15 climbing-image elastic bands, from bent starts. No saddle's vibrations were calculated. The search lets the guest push out a host atom that stays near, but adds no other defect to the ideal crystal. This is diffusion through the perfect lattice, while in a real film grain boundaries are often much faster.", "definitions": "The migration barrier is the highest saddle of the lowest path found on which the guest can travel without end, over the defect's lowest form. The highest saddle over the guest's own element is the solution energy plus the barrier. The guest comes from face-centred cubic Pt. A relaxation volume is by how much the defect would swell the crystal at a fixed shape (which the bulk modulus also assumes), and directions are on the conventional cell's three axes.", "known_errors": "Interstitials' barriers in compounds haven't been checked against measurements. In tests, a final mesh 1.6 times as dense moved 9 barriers by 0.01 eV on average (0.4% of their size, and 0.03 eV at most), and 21 vacancies' formation energies by 0.03 eV on average (1.4% of their size, and 0.13 eV at most). Cells of twice the size moved 14 barriers by 0.09 eV on average (3.0% of their size, and 0.39 eV at most), and 12 vacancies' formation energies by 0.07 eV on average (2.3% of their size, and 0.29 eV at most). VASP in our DFT code's place moved 7 barriers by 0.01 eV on average (0.3% of their size, and 0.02 eV at most), and 4 vacancies' formation energies by 0.01 eV on average (0.3% of their size, and 0.02 eV at most). The search can miss a lower path or form. Of 53 routes that a test searched again, twice as hard and with other potentials, 4 ended with a saddle or a resting form over 0.1 eV lower, and 2 with one that much higher, by up to 23% of the barrier. ", "host": {"name": "hexagonal NbN", "structure": "WC type", "space_group": "P-6m2 (187)", "r²SCAN lattice constants, Å": [2.953, 2.953, 2.876], "r²SCAN bulk modulus, GPa": 332, "supercell": "128 sites, at least 11.5 Å from their images", "formation energy, eV per atom": {"r²SCAN": -1.33, "PBEsol": -1.33, "RPBE": -0.95, "optB86b-vdW": -1.34}, "r²SCAN mean Bader charges, e": {"Nb": 1.59, "N": -1.59}, "r²SCAN chemical potentials, in eV from the pure elements'": {"Nb-rich": {"Nb": 0.0, "N": -2.66}, "N-rich": {"Nb": -2.66, "N": 0.0}}}, "values": {"migration barrier, eV": {"r²SCAN": 2.48, "PBEsol": 2.27, "RPBE": 2.17, "optB86b-vdW": 2.38}, "solution energy, eV": {"r²SCAN": 11.4, "PBEsol": 11.47, "RPBE": 10.73, "optB86b-vdW": 11.23}, "highest saddle over the guest's own element, eV": {"r²SCAN": 13.88, "PBEsol": 13.74, "RPBE": 12.91, "optB86b-vdW": 13.61}, "directions": "That barrier is for travel within the (0 0 1) plane or any equivalent.", "migration barrier in all three dimensions, eV": {"r²SCAN": 3.08, "PBEsol": 2.9, "RPBE": 2.87, "optB86b-vdW": 2.97}, "with the guest never resting on a host atom's site": {"lowest such form over the lowest of all, eV": {"r²SCAN": 0.59, "PBEsol": 0.59, "RPBE": 0.67, "optB86b-vdW": 0.67}, "migration barrier from that form, eV": {"r²SCAN": 2.49, "PBEsol": 2.31, "RPBE": 2.2, "optB86b-vdW": 2.3}}, "agreement": "r²SCAN, PBEsol, RPBE and optB86b-vdW put the migration barrier from 2.17 to 2.48 eV, a spread of 13% of r²SCAN's value."}, "rates": {"about": "Each is log₁₀ of a rate in s⁻¹, as ν exp(−E/kT) with that functional's energy. ν is 3.3 THz, the frequency in a sine-shaped well of the limiting hop's r²SCAN height, length and mass. That leaves out the entropy and the number of equivalent hops, which can add two or more decades, and an error of 0.1 eV is 0.75 decades at 400 °C.", "one interstitial's passages over the highest saddle": {"100 °C": {"r²SCAN": -21.0, "PBEsol": -18.2, "RPBE": -16.8, "optB86b-vdW": -19.6}, "400 °C": {"r²SCAN": -6.1, "PBEsol": -4.5, "RPBE": -3.8, "optB86b-vdW": -5.3}, "800 °C": {"r²SCAN": 0.9, "PBEsol": 1.8, "RPBE": 2.3, "optB86b-vdW": 1.4}}}, "the lowest form, in r²SCAN": {"form": "The guest is on a site of N, 0.01 Å from its centre. An atom of N (2.0 Å from the guest) lies off the sites, 1.89 Å from an atom of Nb.", "guest's nearest atoms' distances, Å": {"N": [2.04], "Nb": [2.42, 2.42, 2.43, 2.43, 2.49, 2.49]}, "guest's Bader charge, e": -0.91, "guest's Bader volume, Å³": 16.1, "guest's moment, μB": 0.0, "relaxation volume, Å³": 27.0, "atoms around the guest (x y z from it, Å)": "N -1.35 -0.78 1.31; Nb 1.62 0.94 1.53; Nb 1.61 0.93 -1.54; Nb 0.00 -1.88 -1.54; Nb -1.63 0.95 -1.54; Nb 0.12 -1.95 1.55; Nb -1.62 1.08 1.55; N 0.01 0.01 -2.95; N 3.02 0.04 0.00; N 1.54 2.60 0.00; N 1.50 -2.63 0.00; N -1.53 2.63 0.00; N 0.12 0.07 3.04; N -1.48 -2.71 -0.12; N -3.09 0.08 -0.12"}, "the highest saddle, in r²SCAN": {"on a hop in which": "the guest moves 1.66 Å, an atom of Nb moves 1.5 Å and an atom of Nb moves 1.09 Å", "guest's nearest atoms' distances, Å": {"N": [1.92, 2.01], "Nb": [2.31, 2.4]}, "guest's Bader charge, e": -0.46, "guest's Bader volume, Å³": 15.7, "guest's moment, μB": 0.0, "relaxation volume, Å³": 30.3, "atoms around the guest (x y z from it, Å)": "N -1.87 -0.24 -0.35; N 1.96 -0.07 -0.46; Nb 0.28 1.13 -2.00; Nb 0.14 1.07 2.14; Nb -1.48 -1.78 1.07; Nb 1.69 -1.72 1.02; N 0.12 -2.64 -0.43; Nb -1.39 -1.69 -1.83; N 0.17 2.81 -0.59; N -1.58 -0.10 2.49; Nb 1.64 -1.67 -1.85; N 1.83 -0.09 2.48; Nb -2.88 0.86 1.06; Nb 3.13 0.88 1.03"}, "path": {"about": "Energies here are r²SCAN's with the quicker settings, over form A, which is the lowest with the final ones. These hops can be repeated without end, and each round advances the guest by 2.56 Å along [2 1 0] on average.", "forms": {"A": {"energy, eV": 0.0, "form": "The guest is on a site of N, 0.01 Å from its centre. An atom of N (2.0 Å from the guest) lies off the sites, 1.89 Å from an atom of Nb."}, "B": {"energy, eV": 0.6, "form": "The guest lies off the sites, 1.49 Å from the nearest."}, "C": {"energy, eV": 1.03, "form": "The guest is on a site of Nb, 0.59 Å from its centre. Empty or shared site: Nb (3.5 Å from the guest). An atom of Nb (2.3 Å from the guest) lies off the sites, 2.01 Å from an atom of N. An atom of Nb (4.6 Å from the guest) lies off the sites, 1.92 Å from an atom of N."}}, "hops": [{"from": "B", "to": "C", "in which": "the guest moves 1.66 Å, an atom of Nb moves 1.5 Å and an atom of Nb moves 1.09 Å", "top, eV": 2.47}, {"from": "C", "to": "B", "in which": "the guest moves 1.66 Å, an atom of Nb moves 1.5 Å and an atom of Nb moves 1.09 Å", "top, eV": 2.47}, {"from": "B", "to": "B", "in which": "an atom of N moves 1.08 Å", "top, eV": 0.79}]}, "run_times": ["r²SCAN relaxation of the perfect supercell, in our DFT code (128 atoms): 78 s on 16 vCPUs (AMD EPYC).", "r²SCAN single points at the full cutoff, on the fine mesh with a search for lower electronic states, and on the coarse mesh, in our DFT code, 5 runs (128 to 129 atoms): 37 to 50 s each on one H100.", "single points in PBEsol, RPBE, optB86b-vdW, in our DFT code, 2 runs (128 to 129 atoms): 16 to 29 s each on one H100.", "relaxations of a reference crystal or molecule in each functional, in our DFT code, 8 runs (1 to 2 atoms): 7 to 24 s each on 8 vCPUs (AMD EPYC).", "a search for forms and paths with the learned potential PET-OMat-S 1.0, which only proposes structures, 2 runs (129 atoms): 2,956 to 4,054 s each on 8 vCPUs (AMD EPYC).", "a stretch of the search for the lowest path, which is many r²SCAN relaxations and elastic bands, in our DFT code (129 atoms): 639 s on one H100."]}